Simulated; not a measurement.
{"formula": "Zn7O2(AsO6)(AsO4)", "space_group": "Imma", "property": "Bader charges", "method": {"name": "r²SCAN, with Bader's analysis of the density", "program": "our DFT code", "known_error": "In our tests on over 100 crystals, our DFT code's and VASP's mean charges of an element differed by 0.01 e in the median, and by about 0.3 e at most, in perchlorates, where our DFT code's match a calculation with all the electrons."}, "notes": ["Sites are numbered by element in the order of the structure's list, and are given only where an element's atoms differ by 0.05 e or more.", "A Bader charge is not an oxidation state: in a salt it's usually smaller, and in an alloy it also counts how the atoms share the space.", "Our own script averages the atoms' charges, and gives any maximum of the density on a bond between two like atoms of a non-metal or metalloid to those atoms.", "The remaining notes are on the crystal's structure and ground state.", "The gap of an oxide of Zn, Cd, In or tetravalent Sn in r²SCAN is often half the real one."], "values": {"mean_charges_e": {"Zn": 1.37, "As": 2.82, "O": -1.27}, "charges_of_unlike_sites_e": {"O1": -1.26, "O2": -1.31, "O3": -1.24, "O4": -1.26, "O5": -1.27}, "mean_basin_volumes_Å3": {"Zn": 9.3, "As": 6.8, "O": 12.1}}, "structure": {"cell": {"a": 5.835, "b": 18.117, "c": 8.478}, "sites": [["Zn", "4c", 0.25, 0.25, 0.25], ["Zn", "8g", 0.25, 0.0905, 0.25], ["Zn", "8h", 0, 0.0709, 0.6319], ["Zn", "8h", 0, 0.1638, 0.9791], ["As", "4a", 0, 0, 0], ["As", "4e", 0, 0.25, 0.6234], ["O", "8h", 0, 0.0086, 0.2166], ["O", "8h", 0, 0.17, 0.2206], ["O", "8h", 0, 0.1724, 0.7352], ["O", "8i", 0.2404, 0.25, 0.5102], ["O", "16j", 0.2211, 0.0736, 0.9955]], "relaxed_in": "r²SCAN", "starting_structure": "a guess, made by putting other elements into another crystal's structure, and relaxing or resizing it with learned potentials"}, "ground_state": {"method": "r²SCAN", "program": "our DFT code", "energy_above_hull_meV_per_atom": 0, "magnetic_order": "none"}, "run_times": {"this_property": ["Our DFT code, r²SCAN single point with Bader charges (42 atoms, 96 k-points): 30 s on 16 vCPUs (AMD EPYC)."]}}